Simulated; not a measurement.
{"formula": "AgInAs2O7", "space_group": "C2/c", "property": "Bader charges", "method": {"name": "r²SCAN, with Bader's analysis of the density", "program": "our DFT code", "known_error": "In our tests on over 100 crystals, our DFT code's and VASP's mean charges of an element differed by 0.01 e in the median, and by about 0.3 e at most, in perchlorates, where our DFT code's match a calculation with all the electrons."}, "notes": ["A Bader charge is not an oxidation state: in a salt it's usually smaller, and in an alloy it also counts how the atoms share the space.", "Our own script averages the atoms' charges, and gives any maximum of the density on a bond between two like atoms of a non-metal or metalloid to those atoms.", "The remaining notes are on the crystal's structure and ground state.", "r²SCAN puts Cu's and Ag's filled d levels too high, so such a compound's gap is typically 0.8 to 1.5 eV too narrow, and can close."], "structure": {"cell": {"a": 10.34, "b": 8.767, "c": 14.024, "beta": 109.82}, "sites": [["Ag", "8f", 0.088, 0.1465, 0.1194], ["In", "8f", 0.1395, 0.2676, 0.6412], ["As", "8f", 0.1244, 0.4587, 0.4233], ["As", "8f", 0.1701, 0.0803, 0.8672], ["O", "8f", 0.022, 0.4637, 0.6489], ["O", "8f", 0.0233, 0.0991, 0.8924], ["O", "8f", 0.0958, 0.2999, 0.4809], ["O", "8f", 0.177, 0.0932, 0.3195], ["O", "8f", 0.1944, 0.4006, 0.0176], ["O", "8f", 0.197, 0.2288, 0.8015], ["O", "8f", 0.2416, 0.4309, 0.3675]], "relaxed_in": "r²SCAN", "starting_structure": "a guess, made by putting other elements into another crystal's structure, and relaxing or resizing it with learned potentials"}, "values": {"mean_charges_e": {"Ag": 0.74, "In": 2.11, "As": 2.84, "O": -1.22}, "mean_basin_volumes_Å3": {"Ag": 19.8, "In": 11.4, "As": 7.8, "O": 14.6}}, "ground_state": {"method": "r²SCAN", "program": "our DFT code", "energy_above_hull_meV_per_atom": 0, "magnetic_order": "none"}, "run_times": {"this_property": ["Our DFT code, r²SCAN single point with Bader charges (44 atoms, 72 k-points): 53 s on 16 vCPUs (Intel Xeon)."]}}